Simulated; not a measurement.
{"formula": "Mg2Ir3Sn", "space_group": "P-3m1", "property": "Bader charges", "method": {"name": "r²SCAN, with Bader's analysis of the density", "program": "our DFT code", "known_error": "In our tests on over 100 crystals, our DFT code's and VASP's mean charges of an element differed by 0.01 e in the median, and by about 0.3 e at most, in perchlorates, where our DFT code's match a calculation with all the electrons."}, "notes": ["Sites are numbered by element in the order of the structure's list, and are given only where an element's atoms differ by 0.05 e or more.", "A Bader charge is not an oxidation state: in a salt it's usually smaller, and in an alloy it also counts how the atoms share the space.", "Our own script averages the atoms' charges, and gives any maximum of the density on a bond between two like atoms of a non-metal or metalloid to those atoms.", "Electrons between the atoms, as in an electride, count as an atom's unless the density has a maximum there.", "The values leave out spin–orbit coupling."], "caution": "The crystal's structure or ground state is in some doubt; see the notes after the results.", "structure": {"cell": {"a": 4.43, "c": 5.412}, "sites": [["Mg", "2d", "1/3", "2/3", 0.1554], ["Ir", "1a", 0, 0, 0], ["Ir", "2d", "1/3", "2/3", 0.6634], ["Sn", "1b", 0, 0, 0.5]], "relaxed_in": "r²SCAN", "starting_structure": "a guess, made by putting other elements into another crystal's structure, and relaxing or resizing it with learned potentials"}, "values": {"mean_charges_e": {"Mg": 1.63, "Ir": -1.4, "Sn": 0.94}, "charges_of_unlike_sites_e": {"Ir1": -1.49, "Ir2": -1.35}, "mean_basin_volumes_Å3": {"Mg": 4.8, "Ir": 22.8, "Sn": 14.0}}, "ground_state": {"method": "r²SCAN", "program": "our DFT code", "energy_above_hull_meV_per_atom": 0, "magnetic_order": "none"}, "notes_on_the_results": {"notes": ["The remaining notes are on the crystal's structure and ground state.", "Learned potentials relaxed some other structures of this formula and put them higher, and DFT didn't calculate them, so one may still be lower."]}, "run_times": {"this_property": ["Our DFT code, r²SCAN single point with Bader charges (6 atoms, 972 k-points): 13 s on 4 vCPUs (AMD EPYC)."]}}